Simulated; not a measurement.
{"series": "The size of Ge on a site of Ga in crystals with a gap, at the charge +1", "what_changes": "the host", "about": "These values are gathered from the members' own records, and the series may have further members that aren't given here. A pair of members is compared in the methods that have both. The methods disagree on it if two put it in opposite orders, each by more than any stated margin, and it's otherwise too close to tell if one is within that margin. Signs are counted likewise. A percentage is null where the mean size is within the margin. Agreement between methods doesn't show that they're right.", "quantities": [{"quantity": "the relaxation volume with the Fermi level tied to the conduction band's edge, in Å³", "methods_and_checks": ["Plane-wave PAW DFT, from supercells' stresses, with each method on its own lattice. Against measurements, and as a share of their mean size, HSE06 missed the volumes of 12 dopants in Si, Ge, GaAs and diamond by 20% on average, the pressure shifts of 16 levels in Si, Ge, GaAs and InP by 19%, and the traceless dipoles of 6 defects in Si and diamond by 26%, with every clear sign right. Most of those levels' shifts are largely the band's own. No other host was checked, and so no oxide or nitride."], "members": [{"member": "wurtzite GaN", "HSE06": 5.3, "DD-r²SCAN": 5.2, "r²SCAN": 5.2}, {"member": "β-Ga2O3", "HSE06": 6.6, "DD-r²SCAN": 6.3, "r²SCAN": 6.3}], "agreement": {"margin": 0.7, "all methods": {"on_each_member's_sign": {"agree": 2, "disagree": 0}, "on_each_pair's_order": {"agree": 1, "disagree": 0}}, "DD-r²SCAN against HSE06": {"on_each_member's_sign": {"agree": 2, "disagree": 0}, "on_each_pair's_order": {"agree": 1, "disagree": 0}, "mean_difference": -0.2, "mean_absolute_difference_as_percent_of_the_mean_size": 3.4, "mean_absolute_difference_in_changes_between_members_as_percent_of_their_mean_size": 15.4}, "r²SCAN against HSE06": {"on_each_member's_sign": {"agree": 2, "disagree": 0}, "on_each_pair's_order": {"agree": 1, "disagree": 0}, "mean_difference": -0.2, "mean_absolute_difference_as_percent_of_the_mean_size": 3.4, "mean_absolute_difference_in_changes_between_members_as_percent_of_their_mean_size": 15.4}}}]}